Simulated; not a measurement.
{"formula": "BaSrTi2O6", "space_group": "Fm-3m", "property": "relaxed structure and ground state", "method": {"name": "r²SCAN0", "program": "dft", "in_general": "The crystal is relaxed with density functional theory in a plane-wave PAW code, using r²SCAN0, a hybrid of r²SCAN with a quarter of exact exchange, with spin. DFT starts from a learned potential's guess (PET-MAD or PET-OMat) where that lies near the starting structure, and from the starting structure too where the guess goes far. A few collinear magnetic orders are tried wherever a moment survives, and the relaxation keeps the starting symmetry unless such an order lowers it. All this is at 0 K, for perfectly ordered crystals, without zero-point energy, spin–orbit coupling, a Hubbard U or long-range dispersion forces. Here r²SCAN relaxes each crystal first and searches its magnetic orders. r²SCAN0 then relaxes it again on a coarser k-mesh, and its energy is corrected to the usual mesh by the change that r²SCAN shows between the two. In HSE06, where we tested it, that leaves an error of about 2 meV per atom in an insulator, and up to 20 in a metal. Where both functionals give a crystal no moments and a gap of over 0.15 eV, and r²SCAN shows that the coarser mesh displaces its structure, that is corrected in the same way.", "caveats": ["The real crystal has Ba and Sr at random. This is an ordered cubic model of it, in which they alternate."]}, "structure": {"cell": {"a": 7.851}, "sites": [["Ba", "4a", 0, 0, 0], ["Sr", "4b", 0.5, 0.5, 0.5], ["Ti", "8c", 0.25, 0.25, 0.25], ["O", "24d", 0, 0.25, 0.25]], "relaxed_in": "r²SCAN0", "starting_structure": "a guess, made by putting Sr on some of the Ba sites of a supercell of BaTiO3", "before_relaxation": {"space_group": "Fm-3m", "cell": {"a": 7.899}, "sites": [["Ba", "4a", 0, 0, 0], ["Sr", "4b", 0.5, 0.5, 0.5], ["Ti", "8c", 0.25, 0.25, 0.25], ["O", "24d", 0, 0.25, 0.25]]}}, "values": {"volume_Å3_per_atom": 12.1, "density_g_per_cm3": 5.72, "band_gap_eV": 4.38, "least_direct_gap_eV": 4.38, "magnetic_order": "none"}, "notes_on_the_results": {"notes": ["Relaxed BaSrTi₂O₆: space group Fm-3m, 10 atoms in the primitive cell, 12.10 Å³ per atom, 5.72 g/cm³", "Neighbours: Ba has 12 O at 2.78 Å [BaO₁₂ cuboctahedron]. Sr has 12 O at 2.78 Å [SrO₁₂ cuboctahedron]. Ti has 6 O at 1.96 Å [TiO₆ octahedron]. O has 2 Ti at 1.96 Å (180° apart), 2 Ba at 2.78 Å and 2 Sr at 2.78 Å. The shortest Ba–Ti distance is 3.40 Å, Sr–Ti 3.40 Å, Ba–Sr 3.93 Å and Ti–Ti 3.93 Å.", "Formation energy: −3.474 eV per atom, from bcc Ba (space group Im-3m), fcc Sr (space group Fm-3m, ferromagnetic in the lowest state that our search found in r²SCAN0, unlike the real metal), ω-Ti (space group P6/mmm; r²SCAN0 puts this form 25 meV per atom lower than hcp Ti) and O₂ molecules.", "Magnetism: no moments.", "r²SCAN had relaxed the crystal to 12.35 Å³ per atom.", "Band gap (r²SCAN0): 4.38 eV, direct, at Γ. On this structure r²SCAN's gap is 2.26 eV, and direct."]}, "run_times": {"this_calculation": ["The learned potential PET-MAD, first guess at the structure, which DFT may not use (10 atoms): 14 s on 4 vCPUs (AMD EPYC).", "r²SCAN single point, 4 runs (10 atoms): from 6 s (4×4×4 k-mesh, spin-polarised) to 9 s (7×7×7 k-mesh) on 4 vCPUs (Intel Xeon), summing to 28 s.", "r²SCAN relaxation (10 atoms, 4×4×4 k-mesh, 2 steps): 6 s on 4 vCPUs (Intel Xeon).", "r²SCAN0 relaxation (10 atoms, 4×4×4 k-mesh, 5 steps): 17 s on 16 vCPUs (AMD EPYC).", "r²SCAN single point with band energies, 2 runs (10 atoms, 4×4×4 k-mesh): 5 s (bands at 2 k-points) and 7 s (bands at 32 k-points) on 4 vCPUs (Intel Xeon).", "r²SCAN0 single point (10 atoms, 4×4×4 k-mesh): 5 s on 16 vCPUs (AMD EPYC).", "Together these used 9.9 vCPU-minutes."]}}